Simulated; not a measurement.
{"series": "Single impacts of Ar on a monolayer of MoS₂, along the normal, aimed at point 1 of an evenly scattered sequence", "what_changes": "the impact's energy", "about": "These values are gathered from the members' own records, and the series may have further members that aren't given here. A pair of members is compared in the methods that have both. The methods disagree on it if two put it in opposite orders, each by more than any stated margin, and it's otherwise too close to tell if one is within that margin. Signs are counted likewise. A percentage is null where the mean size is within the margin. Agreement between methods doesn't show that they're right.", "quantities": [{"quantity": "the share of its energy that the projectile takes away, in %", "methods_and_checks": ["Each value is from one trajectory of a neutral atom into a slab at rest, by Born–Oppenheimer dynamics in VASP in the functional that is named. It hasn't been checked against measurements. The periodic cells are small, which can change what leaves and the damage. Such cells were tested against much larger ones with Ar, on a learned potential. Where either cell lost an atom off its top, both lost as many in about 70%. The counts of broken bonds differed by 28% of their mean. Bonds are judged by distance."], "members": [{"member": "15 eV", "note": "In r²SCAN: The Ar is reflected, and keeps 5.76 eV (38.4% of its energy). Nothing else leaves within 187 fs. No bond is left broken or new.", "r²SCAN": 38.4, "PBEsol": 33.6, "RPBE": 40.0}, {"member": "25 eV", "note": "In r²SCAN: The Ar is reflected, and keeps 7.10 eV (28.4% of its energy). Nothing else leaves within 687 fs. No bond is left broken or new.", "r²SCAN": 28.4}, {"member": "35 eV", "note": "In r²SCAN: The Ar is reflected, and keeps 3.29 eV (9.4% of its energy). Nothing else leaves within 701 fs. An atom was still fast at the end, so the slab wasn't relaxed. Its own record lists a doubt.", "r²SCAN": 9.4}, {"member": "50 eV", "note": "In r²SCAN: The Ar goes right through the slab, and keeps 6.15 eV (12.3% of its energy). Nothing else leaves within 444 fs. The computing time ran out before the impact was over, so the slab wasn't relaxed. The run in r²SCAN was stopped early, at 444 fs. Its own record lists a doubt.", "r²SCAN": 12.3}, {"member": "75 eV", "note": "In r²SCAN: The Ar goes right through the slab, and keeps 39.95 eV (53.3% of its energy). Nothing else leaves within 701 fs. Once relaxed, atoms of the slab that have moved by over 1 Å: 3 S (the deepest began 3.1 Å beneath the host's top), of which 2 took a like atom's place. The furthest move is 6.61 Å. Bonds between its remaining atoms that are broken: 5 Mo–S. New ones: 2 Mo–S and 1 S–S (1.93 to 2.43 Å). Its own record lists a doubt.", "r²SCAN": 53.3}]}, {"quantity": "the projectile's greatest depth beneath the host's highest atom, in Å", "methods_and_checks": ["Each value is from one trajectory of a neutral atom into a slab at rest, by Born–Oppenheimer dynamics in VASP in the functional that is named. It hasn't been checked against measurements."], "members": [{"member": "15 eV", "r²SCAN": -0.49, "PBEsol": -0.4, "RPBE": -0.5}, {"member": "25 eV", "r²SCAN": 0.4}, {"member": "35 eV", "note": "Its own record lists a doubt.", "r²SCAN": 1.54}, {"member": "50 eV", "note": "It goes right through the slab. The run in r²SCAN was stopped early, at 444 fs. Its own record lists a doubt."}, {"member": "75 eV", "note": "It goes right through the slab. Its own record lists a doubt."}]}, {"quantity": "the greatest kinetic energy of any of the slab's atoms, in eV", "methods_and_checks": ["Each value is from one trajectory of a neutral atom into a slab at rest, by Born–Oppenheimer dynamics in VASP in the functional that is named. It hasn't been checked against measurements."], "members": [{"member": "15 eV", "r²SCAN": 2.04, "PBEsol": 2.05, "RPBE": 2.02}, {"member": "25 eV", "r²SCAN": 3.29}, {"member": "35 eV", "note": "Its own record lists a doubt.", "r²SCAN": 3.52}, {"member": "50 eV", "note": "The run in r²SCAN was stopped early, at 444 fs. Its own record lists a doubt.", "r²SCAN": 4.32}, {"member": "75 eV", "note": "Its own record lists a doubt.", "r²SCAN": 6.76}]}, {"quantity": "the potential energy at the step with the greatest force on the projectile, in eV", "methods_and_checks": ["Single points in VASP on structures from one r²SCAN trajectory for each member, counted from the slab at rest and the projectile far away. All the methods share those structures, and what an impact leaves is partly chance, so their agreement doesn't make a jump between members a trend. No such energy has been checked against a measurement."], "members": [{"member": "15 eV", "r²SCAN": 7.67, "r²SCAN+rVV10": 7.49, "PBEsol": 6.84, "RPBE": 8.08}, {"member": "25 eV", "r²SCAN": 10.26, "r²SCAN+rVV10": 10.07, "PBEsol": 9.29, "RPBE": 10.64, "HSE06": 10.15}, {"member": "35 eV", "note": "Its own record lists a doubt.", "r²SCAN": 12.49, "r²SCAN+rVV10": 12.3, "PBEsol": 11.42, "RPBE": 12.86}, {"member": "50 eV", "note": "The run in r²SCAN was stopped early, at 444 fs. Its own record lists a doubt.", "r²SCAN": 13.52, "r²SCAN+rVV10": 13.34, "PBEsol": 12.44, "RPBE": 13.89}, {"member": "75 eV", "note": "Its own record lists a doubt.", "r²SCAN": 23.46, "r²SCAN+rVV10": 23.24, "PBEsol": 21.74, "RPBE": 23.98}], "agreement": {"margin": 0.2, "all methods": {"on_each_member's_sign": {"agree": 5, "disagree": 0}, "on_each_pair's_order": {"agree": 10, "disagree": 0}}, "r²SCAN+rVV10 against r²SCAN": {"on_each_member's_sign": {"agree": 5, "disagree": 0}, "on_each_pair's_order": {"agree": 10, "disagree": 0}, "mean_difference": -0.192, "mean_absolute_difference_as_percent_of_the_mean_size": 1.4, "mean_absolute_difference_in_changes_between_members_as_percent_of_their_mean_size": 0.3}, "PBEsol against r²SCAN": {"on_each_member's_sign": {"agree": 5, "disagree": 0}, "on_each_pair's_order": {"agree": 10, "disagree": 0}, "mean_difference": -1.13, "mean_absolute_difference_as_percent_of_the_mean_size": 8.4, "mean_absolute_difference_in_changes_between_members_as_percent_of_their_mean_size": 5.4}, "RPBE against r²SCAN": {"on_each_member's_sign": {"agree": 5, "disagree": 0}, "on_each_pair's_order": {"agree": 10, "disagree": 0}, "mean_difference": 0.41, "mean_absolute_difference_as_percent_of_the_mean_size": 3.0, "mean_absolute_difference_in_changes_between_members_as_percent_of_their_mean_size": 1.0}}}]}